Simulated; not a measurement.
{"series": "Wet etching by F⁻, with 3 further water molecules: M(OH)F₂–OM(OH)₃", "what_changes": "the element M", "about": "These values are gathered from the members' own records, and the series may have further members that aren't given here. A pair of members is compared in the methods that have both. The methods disagree on it if two put it in opposite orders, each by more than any stated margin, and it's otherwise too close to tell if one is within that margin. Signs are counted likewise. A percentage is null where the mean size is within the margin. Agreement between methods doesn't show that they're right.", "quantities": [{"quantity": "the free-energy barrier at 25 °C, in kJ/mol, as the largest rise from the separate reactants, their complex or an intermediate", "methods_and_checks": ["Each cluster is a free molecule, whose name gives the bond that breaks after a dash, or as atoms 1 and 2 of its SMILES, and one step's rate isn't a film's etch rate. The functionals' values are def2-TZVPD single points by PySCF 2.15.1, in SMD water unless another continuum is named, on B3LYP-D4's structures, which a learned potential proposed, and with B3LYP-D4's vibrations. Any CCSD(T) is Psi4 1.11's DLPNO, with MP2's correction to the basis limit and ωB97M-V's solvation. The separate reactants are the cluster alone, and the etchant with its waters, each at 1 mol/L but for water, which is pure. Every method's barrier is along the path whose top is the lowest found by ωB97M-V, though it may start from a minimum beside that path, and every method's highest free energy is on that same path, which needn't be the lowest by the other methods. These calculations missed their check against measurements. ωB97M-V's barriers are 13 kJ/mol (17%) off on average for molecules in water, and order 49 of 53 clearly different pairs rightly, but its differences are about as far off as the measured ones are large. Against films' etch rates it's 27 kJ/mol (30%) off for Si, Ge and their compounds, and 44 (54%) too low for metals' oxides. It orders only 24 of 35 clear pairs of films rightly, and wrongly makes nitride faster than silica in dilute HF, and Ge slower than Si in H₂O₂.", {"for": ["Sn(OH)F₂–OSn(OH)₃", "Ti(OH)F₂–OTi(OH)₃", "Zr(OH)F₂–OZr(OH)₃", "Hf(OH)F₂–OHf(OH)₃"], "about": "A metal starts with at most four neighbours here, fewer than it has in many solids, and so may react far more easily than its film. Its levels include its uptake of water, which is taken to be fast, so they aren't like for like with a nonmetal's. It can take up only the case's own few waters, which it shares with any second metal, so it may still have too few."}], "members": [{"member": "Si(OH)F₂–OSi(OH)₃", "note": "Associative.", "ωB97M-V": 71.3, "PBE0-D3(BJ)": 70.6, "r²SCAN-D4": 59.8, "LC-ωPBE-D3(BJ)": 66.6, "ωB97M-V in C-PCM": 77.4}, {"member": "Ge(OH)F₂–OGe(OH)₃", "note": "Associative.", "ωB97M-V": 27.4, "PBE0-D3(BJ)": 25.7, "r²SCAN-D4": 19.7, "LC-ωPBE-D3(BJ)": 22.8, "ωB97M-V in C-PCM": 30.9}, {"member": "Sn(OH)F₂–OSn(OH)₃", "note": "Binding first. Its record lists a doubt.", "ωB97M-V": 68.5, "PBE0-D3(BJ)": 65.0, "r²SCAN-D4": 71.0, "LC-ωPBE-D3(BJ)": 71.1, "ωB97M-V in C-PCM": 71.6}, {"member": "Ti(OH)F₂–OTi(OH)₃", "note": "Binding first.", "ωB97M-V": 41.2, "PBE0-D3(BJ)": 30.6, "r²SCAN-D4": 32.1, "LC-ωPBE-D3(BJ)": 37.7, "ωB97M-V in C-PCM": 53.1}, {"member": "Zr(OH)F₂–OZr(OH)₃", "note": "Binding first.", "ωB97M-V": 63.5, "PBE0-D3(BJ)": 58.2, "r²SCAN-D4": 59.7, "LC-ωPBE-D3(BJ)": 66.4, "ωB97M-V in C-PCM": 79.7}, {"member": "Hf(OH)F₂–OHf(OH)₃", "note": "Binding first.", "ωB97M-V": 71.9, "PBE0-D3(BJ)": 67.0, "r²SCAN-D4": 68.1, "LC-ωPBE-D3(BJ)": 75.0, "ωB97M-V in C-PCM": 86.9}], "agreement": {"margin": 4.0, "all methods": {"on_each_member's_sign": {"agree": 6, "disagree": 0}, "on_each_pair's_order": {"agree": 10, "disagree": 2, "too_close_to_tell": 3}}, "PBE0-D3(BJ) against ωB97M-V": {"on_each_member's_sign": {"agree": 6, "disagree": 0}, "on_each_pair's_order": {"agree": 12, "disagree": 0, "too_close_to_tell": 3}, "mean_difference": -4.45, "mean_absolute_difference_as_percent_of_the_mean_size": 7.8, "mean_absolute_difference_in_changes_between_members_as_percent_of_their_mean_size": 19.4}, "r²SCAN-D4 against ωB97M-V": {"on_each_member's_sign": {"agree": 6, "disagree": 0}, "on_each_pair's_order": {"agree": 11, "disagree": 0, "too_close_to_tell": 4}, "mean_difference": -5.57, "mean_absolute_difference_as_percent_of_the_mean_size": 11.2, "mean_absolute_difference_in_changes_between_members_as_percent_of_their_mean_size": 28.3}, "LC-ωPBE-D3(BJ) against ωB97M-V": {"on_each_member's_sign": {"agree": 6, "disagree": 0}, "on_each_pair's_order": {"agree": 11, "disagree": 0, "too_close_to_tell": 4}, "mean_difference": -0.7, "mean_absolute_difference_as_percent_of_the_mean_size": 6.2, "mean_absolute_difference_in_changes_between_members_as_percent_of_their_mean_size": 21.3}, "ωB97M-V in C-PCM against ωB97M-V": {"on_each_member's_sign": {"agree": 6, "disagree": 0}, "on_each_pair's_order": {"agree": 10, "disagree": 1, "too_close_to_tell": 4}, "mean_difference": 9.3, "mean_absolute_difference_as_percent_of_the_mean_size": 16.2, "mean_absolute_difference_in_changes_between_members_as_percent_of_their_mean_size": 33.3}}}, {"quantity": "the path's highest free energy above the separate reactants at 25 °C, in kJ/mol", "methods_and_checks": ["Each cluster is a free molecule, whose name gives the bond that breaks after a dash, or as atoms 1 and 2 of its SMILES, and one step's rate isn't a film's etch rate. The functionals' values are def2-TZVPD single points by PySCF 2.15.1, in SMD water unless another continuum is named, on B3LYP-D4's structures, which a learned potential proposed, and with B3LYP-D4's vibrations. Any CCSD(T) is Psi4 1.11's DLPNO, with MP2's correction to the basis limit and ωB97M-V's solvation. The separate reactants are the cluster alone, and the etchant with its waters, each at 1 mol/L but for water, which is pure. Every method's barrier is along the path whose top is the lowest found by ωB97M-V, though it may start from a minimum beside that path, and every method's highest free energy is on that same path, which needn't be the lowest by the other methods. These calculations missed their check against measurements. ωB97M-V's barriers are 13 kJ/mol (17%) off on average for molecules in water, and order 49 of 53 clearly different pairs rightly, but its differences are about as far off as the measured ones are large. Against films' etch rates it's 27 kJ/mol (30%) off for Si, Ge and their compounds, and 44 (54%) too low for metals' oxides. It orders only 24 of 35 clear pairs of films rightly, and wrongly makes nitride faster than silica in dilute HF, and Ge slower than Si in H₂O₂.", {"for": ["Sn(OH)F₂–OSn(OH)₃", "Ti(OH)F₂–OTi(OH)₃", "Zr(OH)F₂–OZr(OH)₃", "Hf(OH)F₂–OHf(OH)₃"], "about": "A metal starts with at most four neighbours here, fewer than it has in many solids, and so may react far more easily than its film. Its levels include its uptake of water, which is taken to be fast, so they aren't like for like with a nonmetal's. It can take up only the case's own few waters, which it shares with any second metal, so it may still have too few."}], "members": [{"member": "Si(OH)F₂–OSi(OH)₃", "ωB97M-V": 42.2, "PBE0-D3(BJ)": 45.3, "r²SCAN-D4": 26.8, "LC-ωPBE-D3(BJ)": 45.8, "ωB97M-V in C-PCM": 43.8}, {"member": "Ge(OH)F₂–OGe(OH)₃", "ωB97M-V": 5.0, "PBE0-D3(BJ)": 1.8, "r²SCAN-D4": -8.5, "LC-ωPBE-D3(BJ)": 9.7, "ωB97M-V in C-PCM": -6.2}, {"member": "Sn(OH)F₂–OSn(OH)₃", "ωB97M-V": -102.1, "PBE0-D3(BJ)": -83.9, "r²SCAN-D4": -110.5, "LC-ωPBE-D3(BJ)": -95.0, "ωB97M-V in C-PCM": -126.5}, {"member": "Ti(OH)F₂–OTi(OH)₃", "ωB97M-V": 4.0, "PBE0-D3(BJ)": 12.9, "r²SCAN-D4": -0.9, "LC-ωPBE-D3(BJ)": 10.9, "ωB97M-V in C-PCM": -14.2}, {"member": "Zr(OH)F₂–OZr(OH)₃", "ωB97M-V": -50.4, "PBE0-D3(BJ)": -30.1, "r²SCAN-D4": -50.6, "LC-ωPBE-D3(BJ)": -42.4, "ωB97M-V in C-PCM": -114.0}, {"member": "Hf(OH)F₂–OHf(OH)₃", "ωB97M-V": -75.8, "PBE0-D3(BJ)": -51.7, "r²SCAN-D4": -71.6, "LC-ωPBE-D3(BJ)": -70.8, "ωB97M-V in C-PCM": -136.2}], "agreement": {"margin": 4.0, "all methods": {"on_each_member's_sign": {"agree": 4, "disagree": 2}, "on_each_pair's_order": {"agree": 13, "disagree": 2}}, "PBE0-D3(BJ) against ωB97M-V": {"on_each_member's_sign": {"agree": 4, "disagree": 0, "too_close_to_tell": 2}, "on_each_pair's_order": {"agree": 14, "disagree": 0, "too_close_to_tell": 1}, "mean_difference": 11.9, "mean_absolute_difference_as_percent_of_the_mean_size": 27.8, "mean_absolute_difference_in_changes_between_members_as_percent_of_their_mean_size": 19.4}, "r²SCAN-D4 against ωB97M-V": {"on_each_member's_sign": {"agree": 4, "disagree": 1, "too_close_to_tell": 1}, "on_each_pair's_order": {"agree": 14, "disagree": 0, "too_close_to_tell": 1}, "mean_difference": -6.37, "mean_absolute_difference_as_percent_of_the_mean_size": 16.7, "mean_absolute_difference_in_changes_between_members_as_percent_of_their_mean_size": 13.9}, "LC-ωPBE-D3(BJ) against ωB97M-V": {"on_each_member's_sign": {"agree": 5, "disagree": 0, "too_close_to_tell": 1}, "on_each_pair's_order": {"agree": 14, "disagree": 0, "too_close_to_tell": 1}, "mean_difference": 5.88, "mean_absolute_difference_as_percent_of_the_mean_size": 12.6, "mean_absolute_difference_in_changes_between_members_as_percent_of_their_mean_size": 3.1}, "ωB97M-V in C-PCM against ωB97M-V": {"on_each_member's_sign": {"agree": 4, "disagree": 1, "too_close_to_tell": 1}, "on_each_pair's_order": {"agree": 13, "disagree": 1, "too_close_to_tell": 1}, "mean_difference": -29.4, "mean_absolute_difference_as_percent_of_the_mean_size": 64.2, "mean_absolute_difference_in_changes_between_members_as_percent_of_their_mean_size": 47.1}}}]}